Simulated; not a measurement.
{"series": "Adsorption of SiMe3(OMe) on metals with adsorbed O, beyond DFT", "what_changes": "the metal, with its usual cover of O", "about": "These values are gathered from the members' own records, and the series may have further members that aren't given here. A pair of members is compared in the methods that have both. The methods disagree on it if two put it in opposite orders, each by more than any stated margin, and it's otherwise too close to tell if one is within that margin. Signs are counted likewise. A percentage is null where the mean size is within the margin. Agreement between methods doesn't show that they're right.", "quantities": [{"quantity": "adsorption energy, in eV", "methods_and_checks": ["Plane-wave PAW DFT, with one adsorbate in a periodic slab's cell. A learned potential proposed the poses, r²SCAN+rVV10 relaxed the best, and the other functionals took its lowest structure, which they relaxed again on metals and left as it was elsewhere, so another form may be lower in them. Each value is for the lowest structure found in which the adsorbate stays whole, counted from the clean slab and the free adsorbate, and is negative for binding. A member that reacted in every start, or in effect in its lowest structure, is missing. Reactions weren't searched for and no barrier was calculated, so a member with no remark on a lower product may be only metastable too. Members can also differ in their cell, as each one's coverage shows, and unlike surfaces in their slab's thickness and in how fully they're ended. The methods beyond DFT are single points on r²SCAN+rVV10's structures. The RPA takes the whole slab and PBEsol's orbitals, and rSE adds renormalised single excitations. A CCSD(T)-corrected value is RPA+rSE's on the slab, or failing that r²SCAN+rVV10's, plus CCSD(T)'s difference from it on a capped cluster."], "members": [{"member": "Mo(110), with half a layer of O in threefold hollows (2×1)", "note": "0.9 per nm²; O bonded to the surface's Mo at 2.47 Å; the search also met a lower product of a reaction, at -2.00 eV in r²SCAN+rVV10; in r²SCAN+rVV10 its class is unchecked against measurements; in RPA its class is unchecked against measurements", "RPA": -0.67, "r²SCAN+rVV10": -0.95, "rev-vdW-DF2": -0.77, "vdW-DF2": -0.62}, {"member": "Ru(0001), with a quarter layer of O in hcp hollows (2×2)", "note": "1.0 per nm²; H partly bonded to the surface's Ru at 2.08 Å; in r²SCAN+rVV10 its class is unchecked against measurements; in RPA its class is unchecked against measurements", "RPA": -0.57, "r²SCAN+rVV10": -0.97, "rev-vdW-DF2": -0.72, "vdW-DF2": -0.59}], "agreement": {"margin": 0.05, "all methods": {"on_each_member's_sign": {"agree": 2, "disagree": 0}, "on_each_pair's_order": {"agree": 0, "disagree": 0, "too_close_to_tell": 1}}, "r²SCAN+rVV10 against RPA": {"on_each_member's_sign": {"agree": 2, "disagree": 0}, "on_each_pair's_order": {"agree": 0, "disagree": 0, "too_close_to_tell": 1}, "mean_difference": -0.34, "mean_absolute_difference_as_percent_of_the_mean_size": 54.8, "mean_absolute_difference_in_changes_between_members_as_percent_of_their_mean_size": 120.0}, "rev-vdW-DF2 against RPA": {"on_each_member's_sign": {"agree": 2, "disagree": 0}, "on_each_pair's_order": {"agree": 0, "disagree": 0, "too_close_to_tell": 1}, "mean_difference": -0.125, "mean_absolute_difference_as_percent_of_the_mean_size": 20.2, "mean_absolute_difference_in_changes_between_members_as_percent_of_their_mean_size": 50.0}, "vdW-DF2 against RPA": {"on_each_member's_sign": {"agree": 2, "disagree": 0}, "on_each_pair's_order": {"agree": 0, "disagree": 0, "too_close_to_tell": 1}, "mean_difference": 0.015, "mean_absolute_difference_as_percent_of_the_mean_size": 5.6, "mean_absolute_difference_in_changes_between_members_as_percent_of_their_mean_size": 70.0}}}]}